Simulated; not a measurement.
{"formula": "SnTaV3O12", "space_group": "R3c", "property": "Raman spectrum", "method": {"name": "harmonic modes at Γ, from force constants, Born charges and Raman tensors by perturbation theory in r²SCAN, with Placzek's formula for a powder's areas at 532 nm and 300 K, off resonance", "program": "The DFT code, with our own scripts for the modes, their symmetries and their areas", "known_error": "In our tests on 40 insulators, half of 110 measured Raman lines were met within 1.4%, and nine in ten within 7%; the line of largest area was the one that is measured strongest in 8 of 10 crystals (whose spectra we took from memory), and no efficiency was set against a measured one."}, "notes": ["Strongest means of largest area. Widths aren't calculated, and a narrow line may stand taller.", "Only a few kinds of bond are examined in naming a mode's motion, so it may also stretch others.", "Polar modes are given at their transverse frequencies, with only the Raman area that is scattered within about 15 cm⁻¹ of those. Their longitudinal and oblique waves scatter at other frequencies, and are left out of the lines, the total and the shares.", "Stability away from Γ wasn't calculated.", "The values leave out spin–orbit coupling.", "The remaining notes are on the crystal's structure and ground state.", "In our tests on thirteen oxides of pentavalent V, the gap in r²SCAN was from 13% narrower than the measured one to 30% wider, and more often wider."], "caution": "Some of these results are doubtful; see the notes after them.", "values": {"lines_allowed_by_symmetry": 49, "strongest_line_cm-1": 768, "strongest_line_percent_of_area": 10, "strongest_line_efficiency_1e-9_per_cm_per_sr": 120, "total_efficiency_1e-9_per_cm_per_sr": 1200, "lines": [{"frequency_cm-1": 18, "symmetry": "E", "area_percent_of_strongest": null, "kinetic_energy_and_motion": "O 81%; turns VO₄ groups"}, {"frequency_cm-1": 87, "symmetry": "A1", "area_percent_of_strongest": 7, "kinetic_energy_and_motion": "Ta 34%, O 32%, Sn 28%"}, {"frequency_cm-1": 89, "symmetry": "E", "area_percent_of_strongest": 1, "kinetic_energy_and_motion": "O 80%; turns VO₄ groups"}, {"frequency_cm-1": 99, "symmetry": "E", "area_percent_of_strongest": 4, "kinetic_energy_and_motion": "O 65%, V 18%"}, {"frequency_cm-1": 105, "symmetry": "E", "area_percent_of_strongest": 30, "kinetic_energy_and_motion": "O 37%, Ta 32%, V 15%"}, {"frequency_cm-1": 107, "symmetry": "A1", "area_percent_of_strongest": 9, "kinetic_energy_and_motion": "O 64%, V 27%; shifts VO₄ groups"}, {"frequency_cm-1": 119, "symmetry": "E", "area_percent_of_strongest": 10, "kinetic_energy_and_motion": "O 43%, Ta 30%, V 25%"}, {"frequency_cm-1": 127, "symmetry": "A1", "area_percent_of_strongest": 47, "kinetic_energy_and_motion": "O 72%, V 19%"}, {"frequency_cm-1": 135, "symmetry": "E", "area_percent_of_strongest": 1, "kinetic_energy_and_motion": "O 39%, V 27%, Sn 27%"}, {"frequency_cm-1": 138, "symmetry": "A1", "area_percent_of_strongest": 7, "kinetic_energy_and_motion": "O 92%; turns VO₄ groups"}, {"frequency_cm-1": 156, "symmetry": "E", "area_percent_of_strongest": 41, "kinetic_energy_and_motion": "O 76%; turns VO₄ groups"}, {"frequency_cm-1": 171, "symmetry": "E", "area_percent_of_strongest": 14, "kinetic_energy_and_motion": "O 57%, Sn 17%, V 16%"}, {"frequency_cm-1": 197, "symmetry": "E", "area_percent_of_strongest": 17, "kinetic_energy_and_motion": "O 56%, Ta 19%, Sn 18%"}, {"frequency_cm-1": 201, "symmetry": "A1", "area_percent_of_strongest": 12, "kinetic_energy_and_motion": "O 74%"}, {"frequency_cm-1": 219, "symmetry": "E", "area_percent_of_strongest": 21, "kinetic_energy_and_motion": "O 86%; turns VO₄ groups"}, {"frequency_cm-1": 228, "symmetry": "E", "area_percent_of_strongest": 20, "kinetic_energy_and_motion": "O 62%, Sn 23%"}, {"frequency_cm-1": 257, "symmetry": "E", "area_percent_of_strongest": 1, "kinetic_energy_and_motion": "O 89%"}, {"frequency_cm-1": 263, "symmetry": "A1", "area_percent_of_strongest": 12, "kinetic_energy_and_motion": "O 89%"}, {"frequency_cm-1": 274, "symmetry": "E", "area_percent_of_strongest": 8, "kinetic_energy_and_motion": "O 84%"}, {"frequency_cm-1": 280, "symmetry": "E", "area_percent_of_strongest": 11, "kinetic_energy_and_motion": "O 94%"}, {"frequency_cm-1": 298, "symmetry": "A1", "area_percent_of_strongest": 8, "kinetic_energy_and_motion": "O 86%; bends VO₄ groups"}, {"frequency_cm-1": 305, "symmetry": "E", "area_percent_of_strongest": 18, "kinetic_energy_and_motion": "O 82%, V 18%; bends VO₄ groups"}, {"frequency_cm-1": 320, "symmetry": "E", "area_percent_of_strongest": 12, "kinetic_energy_and_motion": "O 79%, V 18%; bends VO₄ groups"}, {"frequency_cm-1": 325, "symmetry": "E", "area_percent_of_strongest": 16, "kinetic_energy_and_motion": "O 88%; bends VO₄ groups"}, {"frequency_cm-1": 335, "symmetry": "E", "area_percent_of_strongest": 20, "kinetic_energy_and_motion": "O 83%; bends VO₄ groups"}, {"frequency_cm-1": 337, "symmetry": "E", "area_percent_of_strongest": 17, "kinetic_energy_and_motion": "O 81%, V 16%; bends VO₄ groups"}, {"frequency_cm-1": 338, "symmetry": "A1", "area_percent_of_strongest": 25, "kinetic_energy_and_motion": "O 80%, V 19%; bends VO₄ groups"}, {"frequency_cm-1": 361, "symmetry": "E", "area_percent_of_strongest": 35, "kinetic_energy_and_motion": "O 87%; bends VO₄ groups"}, {"frequency_cm-1": 368, "symmetry": "A1", "area_percent_of_strongest": 86, "kinetic_energy_and_motion": "O 87%; bends VO₄ groups"}, {"frequency_cm-1": 372, "symmetry": "A1", "area_percent_of_strongest": 38, "kinetic_energy_and_motion": "O 65%, V 27%"}, {"frequency_cm-1": 378, "symmetry": "E", "area_percent_of_strongest": 18, "kinetic_energy_and_motion": "O 51%, V 39%; bends VO₄ groups"}, {"frequency_cm-1": 390, "symmetry": "A1", "area_percent_of_strongest": 24, "kinetic_energy_and_motion": "O 53%, V 25%, Sn 22%"}, {"frequency_cm-1": 393, "symmetry": "E", "area_percent_of_strongest": 7, "kinetic_energy_and_motion": "O 69%, V 23%; bends VO₄ groups"}, {"frequency_cm-1": 402, "symmetry": "E", "area_percent_of_strongest": 6, "kinetic_energy_and_motion": "O 58%, V 31%; bends VO₄ groups"}, {"frequency_cm-1": 431, "symmetry": "E", "area_percent_of_strongest": 2, "kinetic_energy_and_motion": "O 67%, V 29%; bends VO₄ groups"}, {"frequency_cm-1": 461, "symmetry": "A1", "area_percent_of_strongest": 2, "kinetic_energy_and_motion": "O 56%, V 44%; bends VO₄ groups"}, {"frequency_cm-1": 461, "symmetry": "E", "area_percent_of_strongest": 1, "kinetic_energy_and_motion": "O 62%, V 31%; bends VO₄ groups"}, {"frequency_cm-1": 695, "symmetry": "E", "area_percent_of_strongest": 18, "kinetic_energy_and_motion": "O 66%, V 33%; stretches V–O antisymmetrically"}, {"frequency_cm-1": 715, "symmetry": "E", "area_percent_of_strongest": 31, "kinetic_energy_and_motion": "O 74%, V 25%; stretches V–O antisymmetrically"}, {"frequency_cm-1": 718, "symmetry": "A1", "area_percent_of_strongest": 38, "kinetic_energy_and_motion": "O 65%, V 34%; stretches V–O antisymmetrically"}, {"frequency_cm-1": 768, "symmetry": "E", "area_percent_of_strongest": 100, "kinetic_energy_and_motion": "O 68%, V 32%; stretches V–O antisymmetrically"}, {"frequency_cm-1": 820, "symmetry": "E", "area_percent_of_strongest": 28, "kinetic_energy_and_motion": "O 68%, V 32%; stretches V–O antisymmetrically"}, {"frequency_cm-1": 829, "symmetry": "E", "area_percent_of_strongest": 42, "kinetic_energy_and_motion": "O 71%, V 28%; stretches V–O antisymmetrically"}, {"frequency_cm-1": 892, "symmetry": "A1", "area_percent_of_strongest": 2, "kinetic_energy_and_motion": "O 72%, V 28%; stretches V–O antisymmetrically"}, {"frequency_cm-1": 895, "symmetry": "E", "area_percent_of_strongest": 5, "kinetic_energy_and_motion": "O 72%, V 28%; stretches V–O antisymmetrically"}, {"frequency_cm-1": 968, "symmetry": "E", "area_percent_of_strongest": "<1", "kinetic_energy_and_motion": "O 97%; stretches V–O symmetrically"}, {"frequency_cm-1": 980, "symmetry": "E", "area_percent_of_strongest": 12, "kinetic_energy_and_motion": "O 98%; stretches V–O symmetrically"}, {"frequency_cm-1": 1012, "symmetry": "A1", "area_percent_of_strongest": 84, "kinetic_energy_and_motion": "O 99%; stretches V–O symmetrically"}, {"frequency_cm-1": 1041, "symmetry": "A1", "area_percent_of_strongest": 4, "kinetic_energy_and_motion": "O 83%, V 17%; stretches V–O antisymmetrically"}], "optical_modes_by_where_symmetry_allows_them": {"Raman and infrared": "16A1 + 33E", "neither Raman nor infrared": "17A2"}, "mean_electronic_permittivity": 3.74}, "structure": {"cell": {"a": 9.192, "c": 23.598}, "sites": [["Sn", "6a", 0, 0, 0.0003], ["Ta", "6a", 0, 0, 0.2175], ["V", "18b", 0.0515, 0.3867, 0.2743], ["O", "18b", 0.032, 0.1904, 0.2616], ["O", "18b", 0.0389, 0.1976, 0.5501], ["O", "18b", 0.171, 0.473, 0.6177], ["O", "18b", 0.1777, 0.4791, 0.3315]], "relaxed_in": "r²SCAN", "starting_structure": "a guess, made by putting other elements into another crystal's structure, and relaxing or resizing it with learned potentials"}, "ground_state": {"method": "r²SCAN", "program": "dft", "energy_above_hull_meV_per_atom": 0, "magnetic_order": "none"}, "notes_on_the_results": {"notes": ["Its lines under 50 cm⁻¹ aren't counted among the strongest, in the shares or in the efficiencies. They lie close to the laser's own line, and their areas go nearly as the inverse square of an unsure frequency. As calculated, and in percent of the strongest line above 50 cm⁻¹, the area is 8 at 18 cm⁻¹.", "The line at 368 cm⁻¹ is 86% as strong as the strongest, so a small error could make them change places.", "For the three strongest lines above 50 cm⁻¹, the sites with at least 15% of the kinetic energy are: O4 (49%) and V (32%) in the E line at 768 cm⁻¹; O4 (39%) and O2 (37%) in the A1 line at 368 cm⁻¹; O3 (32%), O2 (24%), O1 (22%) and O4 (20%) in the A1 line at 1012 cm⁻¹. An element's sites are numbered in the structure's order.", "The lowest frequency is too near zero to tell whether the crystal would distort, since for such a vibration a real one under 20 cm⁻¹ can't be told from an imaginary one."]}, "run_times": {"this_property": ["r²SCAN DFPT Γ-point phonons, permittivity and Born charges with their ground state (34 atoms, 16 k-points, further k-points of its own for the field's response): 1.8 min on 16 vCPUs (Intel Xeon).", "r²SCAN DFPT Raman tensors and χ⁽²⁾ with their ground state (34 atoms, 2×2×2 k-mesh, further k-points of its own for the field's response): 3.9 min on 16 vCPUs (Intel Xeon).", "Together these used 92 vCPU-minutes."]}}